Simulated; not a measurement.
{"film": "amorphous In–Ga–Zn oxide (In:Ga:Zn = 1:2:1)", "defect": "an added O₂ molecule", "series": "O₂ molecules in amorphous In–Ga–Zn oxide (In:Ga:Zn = 1:2:1), from site to site", "method": "Plane-wave PAW DFT in our DFT code, at the one k-point (¼, ¼, ¼) and at the film's own fixed lattice. r²SCAN found the structures, with the middle of a smooth cutoff at 330 eV in the searches and then at 540 eV. HSE06, DD-PBE0 and HISS are single points at those structures, at 510 eV. DD-PBE0 has 1/ε∞ = 0.287 of exact exchange, by the film's calculated ε∞, and HISS is a double range-separated hybrid. An even number of electrons was relaxed without spin, and then tested for a lower magnetic state in r²SCAN, but not in the hybrids. \"HSE06, relaxed\" is no single point, but has each structure converged again in HSE06. At each charge DFT relaxed starting structures about the site. Where a first round of those gave a form of the wanted sort, with an even number of electrons, a learned potential proposed more. The lowest form of that sort was taken, which needn't be the lowest in the cell. Where hops were searched, it then settled, step by step, into any lower minimum that it reaches with its charge kept, either over less than 0.2 eV or, if that minimum is no hop away, by a way no higher than its lowest hop. The film wasn't annealed about it. The two added O stay bonded: as a molecule at 0, a superoxide at −1 and a peroxide at −2. Unlike other even forms, the molecule was relaxed with spin, as a triplet, and has to keep at least 1.4 of its spin of 2 on its own atoms. Two separate added O may lie lower, and so may the charge −4, as two oxide ions. The first starts lay within about 3.5 Å of the chosen O, and were followed wherever they relaxed to. No dispersion correction was added, which would lower a molecule's energy in the film. Its turning and rattling are treated as harmonic vibrations, which is crude in a wide void. A hop moves the defect by over 1.5 Å, or changes which anions are bonded to each other. It keeps its charge all the way, and in r²SCAN has a barrier back of at least 0.15 eV. Ways on which the charge leaves for a band weren't aimed at, and don't count. A hop may only cross the void that it's in, and leaving that can take several times as much, so the lowest doesn't show how mobile it is. It starts beside its cell's widest void, so the barriers to leaving that are probably higher than those between narrower places. Only the triplet's moves to other voids were aimed at, and at most sites only to those in which the molecule has at least 1.6 of its spin. That shuts out narrow voids, and any where it shares its spin with the film's O. A way counts if it keeps 1.4 at every minimum, though it may have less at a saddle. Splitting, or bonding to the film's O as a singlet, may be easier. A hop's barrier is r²SCAN's highest saddle over the start, with no zero-point energy or correction for images. Where it has several, those within 0.1 eV of that one were tested too, and some lower ones, as where its prefactor is large. Its rate adds the waiting time over any of them that lengthens the wait by a quarter or more in some method. An untested one may still be the slowest. A rate is along that one way, and counts no time in any minimum but the start. A hop's end may fall further. A single hop may be undone, so these aren't the activation energies of diffusion. Climbing-image nudged elastic bands (NEBs) ran towards the likeliest neighbouring minima. A saddle was sought at each hump, and any that converged was relaxed down both sides, until saddles, or NEBs with no hump, joined the two ends, or a few rounds had run. The lowest hops found are given, with each sort of end in turn. Rates are from harmonic transition-state theory with quantum modes and no thermal expansion, times Skodje and Truhlar's tunnelling factor for a parabolic barrier. A prefactor is one saddle's rate divided by exp(−barrier/kT), so it includes the zero-point energy, which the barrier leaves out. Every method's rate has r²SCAN's prefactor, in which any other mode within 15 cm⁻¹ of zero counts as 15. The modes are the whole cell's, at the lower cutoff. Structures and charges are r²SCAN's. A way that was still unjoined after a few rounds of NEBs was dropped, unless those put it under every joined hop, in which case more were run. In, Ga and Zn count as bonded to O, F or N within 2.65, 2.35 and 2.5 Å, and to Cl within 0.35 more. Two anions are bonded within 2.1 Å, or 2.3 with Cl. A metal's count of O leaves out an added O₂. Its bond to O is broken or made if it passes that length by 0.15 Å on both sides.", "film's_making": "The film is modelled by 8 cubic, periodic and stoichiometric cells of 171 atoms, with no surface and no hydrogen of their own. A learned potential cooled each from a melt, at 10 K/ps from 1,900 to 700 K, at no pressure. r²SCAN relaxed the cells to zero pressure, though a cube keeps a shear stress of about 1 GPa, and aged them: it put a vacancy (neutral, and +2) or a proton at each O, or a hydride beside each metal atom, relaxed, undid that and relaxed again, and kept any form that was over 0.04 eV lower with no O–O or metal–metal bond. A wider search can still find lower ones. A sputtered or ALD film isn't made so, and its structure may differ.", "known_errors": "At 14 sites of seven such defects in two compositions, r²SCAN's search was repeated with about twice the starts and paths. Two, of F and Cl in an O's place, found lower starts and hadn't ended. Of the others' 14 lowest barriers, eight stayed within 0.05 eV, and six fell, by 3 to 23%, so a lower hop is often missed. Converged again in cells four times as large, in r²SCAN at the lower cutoff, 13 barriers moved by 0.06 eV (root mean square; 4% of their mean), and one of them by about 20%. Another, which moves 26 atoms, didn't converge there. At the same structures, 94 r²SCAN barriers, none of them O₂'s, differed in VASP by 0.05 eV (root mean square; 4% of their mean), and the oxide ion's by 9%. Against the RPA at the same structures, 131 barriers of F, Cl, N₂ and the oxide ion differed by 8% in r²SCAN, 4% in HSE06, 5% in DD-PBE0 and 14% in HISS (root mean squares, over their mean of 1.3 eV). These defects' prefactors weren't tested, and nor was the harmonic approximation.", "lab_check": "We know of no measured barrier or rate that is surely this defect's, so these values are unchecked.", "cell": {"atoms": "In18 Ga36 Zn18 O99", "side_Å": 13.03, "film's_density_g/cm³": 5.66}, "site": "cell 5, site 112, an O that was chosen beside its cell's widest void", "charges": [{"charge": "0", "start": {"it_is": "a triplet O₂ molecule", "bonds": ["O–O at 1.217 Å"], "its_anions": [{"atom": "O", "its_metals_(and_how_many_O_each_has)": "In at 2.59 Å (5 O)", "Bader_charge_e": -0.02, "spin": 0.93}, {"atom": "O", "its_metals_(and_how_many_O_each_has)": "In at 2.45 Å (5 O)", "Bader_charge_e": -0.12, "spin": 0.83}]}, "search": "12 relaxations at neighbouring places, 7 NEBs and 8 saddles, some of which may be the same", "hops": [{"hop": "O₂ moves to another place", "its_move_Å": 5.51, "saddles_on_the_way": 2, "film's_change": {"furthest_move": "O by 5.69 Å", "move_over_0.5_Å": "3 O", "bonds_made": "1 Ga–O"}, "saddle": {"its_unstable_mode_moves_most": "O", "bonds": ["O–O at 1.217 Å"], "its_anions": [{"atom": "O", "its_metals_(and_how_many_O_each_has)": "none", "Bader_charge_e": -0.1, "spin": 0.87}, {"atom": "O", "its_metals_(and_how_many_O_each_has)": "none", "Bader_charge_e": -0.08, "spin": 0.89}], "atoms_within_3.5_Å_of_the_moving_O_xyz": "O 0.00 0.00 0.00; O -0.87 0.81 -0.29; O 0.97 -1.94 -1.13; O 1.04 2.35 0.54; O -0.06 0.41 2.67; Ga -0.17 2.08 1.92; Ga 2.54 -1.06 -0.80; O -2.70 -0.18 1.12; Zn -0.34 -2.94 -0.04; O -1.82 -1.83 -1.45; O -0.72 0.55 -2.83; Ga -3.00 -0.71 -0.54; Zn 0.60 2.86 -1.26; Ga -1.76 -0.47 2.68; In -0.33 -1.53 -2.86; O 3.23 0.55 -0.15; Ga 2.76 1.84 1.01", "imaginary_wavenumber_cm⁻¹": 25}, "end": {"it_is": "a triplet O₂ molecule", "bonds": ["O–O at 1.219 Å"], "its_anions": [{"atom": "O", "its_metals_(and_how_many_O_each_has)": "none", "Bader_charge_e": -0.11, "spin": 0.84}, {"atom": "O", "its_metals_(and_how_many_O_each_has)": "Zn at 2.43 Å (4 O)", "Bader_charge_e": -0.08, "spin": 0.9}]}, "end_over_the_start_eV": {"r²SCAN": 1.02, "HSE06": 1.11, "DD-PBE0": 1.12, "HISS": 1.2, "HSE06, relaxed": 1.12}, "barrier_eV": {"r²SCAN": 1.25, "HSE06": 1.27, "DD-PBE0": 1.23, "HISS": 1.18, "HSE06, relaxed": 1.28}, "barrier's_range_across_methods": {"eV": 0.11, "percent_of_their_mean": 8}, "zero-point_change_eV": 0.04, "rates": {"100 °C": {"prefactor_THz": 0.26, "log10_of_the_rate_per_second": {"r²SCAN": -5.5, "HSE06": -5.7, "DD-PBE0": -5.2, "HISS": -4.5, "HSE06, relaxed": -5.9}, "range_in_decades": 1.4}, "250 °C": {"prefactor_THz": 0.31, "log10_of_the_rate_per_second": {"r²SCAN": -0.6, "HSE06": -0.7, "DD-PBE0": -0.4, "HISS": 0.1, "HSE06, relaxed": -0.9}, "range_in_decades": 1.0}, "400 °C": {"prefactor_THz": 0.33, "log10_of_the_rate_per_second": {"r²SCAN": 2.1, "HSE06": 2.0, "DD-PBE0": 2.3, "HISS": 2.7, "HSE06, relaxed": 1.9}, "range_in_decades": 0.8}}, "notes": ["In HISS there is little or no barrier back, so the end wouldn't last."]}], "barriers_of_the_other_hops_that_were_found,_in_r²SCAN_at_the_lower_cutoff_eV": [1.34], "notes": ["In r²SCAN, HSE06, DD-PBE0, HISS and relaxed HSE06, another charge's lowest form lies under the top of every hop that was found, so it may sooner change its charge in a film that has free electrons. Doing so in place may take more."]}], "note_on_the_runs": "A run of rough relaxations has up to four, with the time of all and the steps of the longest.", "run_times": ["rough r²SCAN relaxations of a search, in our DFT code, 3 runs (173 atoms): 1,148 to 1,355 s each on 8 vCPUs (AMD EPYC, Intel Xeon).", "rough r²SCAN bands, with their saddles and descents, in our DFT code, 6 runs (173 atoms): 2,749 to 12,569 s each on 8 vCPUs (AMD EPYC, Intel Xeon).", "rough r²SCAN bands, with their saddles and descents, in our DFT code (173 atoms): 4,821 s on 16 vCPUs (AMD EPYC).", "r²SCAN saddle search and single point, in our DFT code (173 atoms): 1,377 s on 16 vCPUs (AMD EPYC).", "single points in HSE06, DD-PBE0, HISS, with the search for lower states, in our DFT code, 2 runs (173 atoms): 3,805 to 4,397 s each on 32 vCPUs (AMD EPYC).", "HSE06 saddle search and single point, in our DFT code (173 atoms): 2,101 s on 32 vCPUs (AMD EPYC).", "r²SCAN relaxation and single point, in our DFT code (173 atoms): 339 s on 16 vCPUs (AMD EPYC).", "HSE06 relaxation and single point, in our DFT code (173 atoms): 866 s on 32 vCPUs (AMD EPYC).", "the whole cell's rough r²SCAN force constants, by finite differences, in our DFT code, 2 runs (173 atoms): 13,851 to 45,433 s each on 8 vCPUs (AMD EPYC, Intel Xeon)."]}